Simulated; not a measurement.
{"material": "R-3c AlF₃(11-20) on Pnma Sr₃SiO(100)", "family": "junctions of semiconductors and insulators", "design": {"substrate": "Sr3SiO", "film": "AlF3", "fit": 1}, "method": "One abrupt interface between two stoichiometric slabs in vacuum, at 0 K, with the film strained to the substrate. Indices are on the axes of each space group's standard setting. Each crystal was relaxed beforehand in r²SCAN+rVV10 in VASP. The learned potential PET-MAD ranked its faces and endings, and with D3 chose the arrangement, and but for magnetic metals and some other magnets set the film's thinning and inner displacements and each slab's far face, which DFT holds as they are. r²SCAN+rVV10 in our DFT code (PAW, 480 eV, dipole correction) relaxed up to 6 Å on each side of the interface, and the same atoms of each slab alone, for up to three pairs of endings. The values are those of the pair with the highest work of separation less the cost of its two cuts, which is the potential's less what the bare slabs gain in DFT. Band edges are those of the unstrained bulk crystals in HSE06, plus any spin–orbit shift from r²SCAN in VASP, lined up by the atoms' potentials in each slab's middle, and followed to the interface along any field there.", "check_against_measurements": {"summary": "The valence offsets were compared with published measurements on 103 pairs, whatever face was measured, and the conduction offsets on 40, many of them derived from measured gaps. They were 0.91 and 0.93 eV off (root mean square). Half of the valence offsets were within 0.38 eV, but 19 missed by over 1 eV, and the worst by 3.9 eV. Sorted afterwards, those with a face that is said to be made neutral by a partly filled plane, or with a warning of a field, did no better than predicting no change, and those with a gap of over 6 eV were about 1.2 eV off. The work and the dipole are unchecked. About a fifth of the library was added after this comparison: most of its magnets, ordered alloys and semimetals, every crystal of over 24 atoms, and those with Pr, Nd or a noble gas.", "properties": {"valence offset": {"bar": "missed, with a mean error in a change of 0.92 eV, against a bar of 0.35 and 1.76 for predicting no change", "least_change_taken_as_resolved": "0.95 eV"}, "conduction offset": {"bar": "missed, with a mean error in a change of 0.70 eV, against a bar of 0.35 and 1.42 for predicting no change", "least_change_taken_as_resolved": "0.95 eV"}}}, "known_limit": "Our DFT code often warns that a k-mesh, which is shifted off Γ, lacks the crystal's symmetry. For 107 bulk crystals with that warning, the HSE06 gaps were within 0.1 eV of VASP's. Its effect on the slabs is untested.", "warnings": ["Nothing tests how far the two crystals would react in time, or whether this interface could be grown. Other faces, endings or oxygen contents can give very different values."], "caution": "Some of these results are doubtful; see the notes after them.", "substrate": {"formula": "Sr3SiO", "space_group": "Pnma", "lattice_lengths_A": [7.107, 10.057, 7.12], "face": "(100)", "cells_in_the_ending": 1, "outer_planes_before_relaxing": "Sr₂, Sr₂Si₂O₂ at 1.6 Å", "on_the_relaxed_bare_face": "each element's outermost atom lies at a depth of 0.0 Å for Sr, 1.3 Å for O and 1.5 Å for Si", "hse06_gap_eV": 0.68, "r2scan_rvv10_gap_without_spin_orbit_coupling_eV": 0.47, "spin_orbit_coupling_included": true, "bare_ionisation_energy_eV": 2.04, "bare_electron_affinity_eV": 1.36}, "film": {"formula": "AlF3", "space_group": "R-3c", "lattice_lengths_A": [4.795, 4.795, 12.48], "face": "(11-20)", "cells_in_the_ending": 1, "outer_planes_before_relaxing": "F₂, F at 0.5 Å, Al₂ at 1.0 Å, F at 1.4 Å", "on_the_relaxed_bare_face": "each element's outermost atom lies at a depth of 0.0 Å for F and 1.5 Å for Al", "note": "The lattice lengths are the unstrained crystal's, and the bare levels the strained film's.", "hse06_gap_eV": 10.75, "r2scan_rvv10_gap_without_spin_orbit_coupling_eV": 9.22, "spin_orbit_coupling_included": false, "bare_ionisation_energy_eV": 14.22, "bare_electron_affinity_eV": 3.48}, "fit": "2 cells of AlF₃(11-20) on 1 of Sr₃SiO(100), with [2-201] along [001], in 71.6 Å² and 198 atoms; the film is strained by +5.0% and −1.3% in the plane and +0.8% along its normal", "values": {"valence_offset_eV": -8.22, "conduction_offset_eV": 1.84, "work_of_separation_J_per_m2": 0.94, "shortest_distance_across_A": 2.4, "interface_dipole_eV": 3.97, "alignment": "straddling (type I), with the lower conduction edge in Sr₃SiO and the higher valence edge in Sr₃SiO"}, "standard_errors": {}, "definitions": {"valence_offset_eV": "The film's valence edge less the substrate's.", "conduction_offset_eV": "The film's conduction edge less the substrate's.", "work_of_separation_J_per_m2": "The energy to part the interface into two relaxed slabs, with the film still strained.", "shortest_distance_across_A": "The shortest distance between an atom of the substrate and one of the film.", "interface_dipole_eV": "How far joining raises the film's levels against the substrate's, from where a common vacuum level puts them."}, "search": ["the learned potential PET-MAD, with D3's dispersion, relaxed 32 placings, and has a work of separation of 1.01 J/m² for this one", "Sr₃SiO ends, before relaxing and in one cell of its face, in Sr₂, Sr₂Si₂O₂ at 1.6 Å", "AlF₃ ends, before relaxing and in one cell of its face, in F₂, F at 0.5 Å, Al₂ at 1.0 Å, F at 1.4 Å"], "other_endings": [], "bonding": "shortest distance across 2.40 Å (F–Sr, the film's atom first); contacts within 1.17 times their covalent radii and 0.7 Å of both atoms' shortest: F–Sr 15.4 per nm² at 2.40–2.89 Å, Al–Si 2.8 per nm² at 2.42–2.43 Å, Al–Sr 2.8 per nm² at 3.01–3.02 Å", "structure": {"cell_A": [[7.12, 0.0, 0.0], [0.0, 10.057, 0.0], [0.0, 0.0, 57.6]], "symbols": "Sr Sr Si Sr O O Sr Si Sr Sr Sr Sr Si Sr O O Sr Si Sr Sr Sr Sr Si Sr O O Sr Si Sr Sr Sr Sr Si Sr O O Sr Si Sr Sr Sr Sr Si Sr O O Sr Si Sr Sr Sr Sr Si Sr O O Sr Si Sr Sr Sr Sr Si Sr O O Sr Si Sr Sr F F F Al Al F F F F F F Al Al F F F F F F Al Al F F F F F F Al Al F F F F F F Al Al F F F F F F Al Al F F F F F F Al Al F F F F F F Al Al F F F F F F Al Al F F F F F F Al Al F F F F F F Al Al F F F F F F Al Al F F F F F F Al Al F F F F F F Al Al F F F F F F Al Al F F F F F F Al Al F F F", "substrate_atoms": 70, "positions_from_the_learned_potential_A": [[1.29, 0.06, 6.95], [1.29, 4.97, 6.95], [0.22, 7.54, 8.39], [3.93, 2.52, 8.02], [3.38, 0.05, 8.24], [3.38, 4.97, 8.24], [3.5, 7.54, 8.27], [0.12, 2.51, 8.5], [5.57, 9.89, 9.69], [5.58, 5.19, 9.69], [2.04, 0.25, 10.31], [2.04, 4.78, 10.31], [3.63, 7.54, 11.66], [6.74, 2.51, 11.79], [7.11, 0.01, 11.8], [7.11, 5.01, 11.8], [0.33, 7.54, 11.77], [3.57, 2.52, 11.96], [5.16, 9.77, 13.38], [5.16, 5.32, 13.38], [1.6, 0.29, 13.73], [1.6, 4.74, 13.73], [7.1, 7.54, 15.21], [3.96, 2.51, 15.29], [3.56, 0.0, 15.33], [3.56, 5.03, 15.33], [3.16, 7.54, 15.38], [0.02, 2.51, 15.45], [5.52, 9.77, 16.93], [5.52, 5.32, 16.93], [1.96, 0.29, 17.28], [1.96, 4.74, 17.28], [3.58, 7.54, 18.77], [6.72, 2.51, 18.84], [0.0, 0.0, 18.89], [0.0, 5.03, 18.89], [0.4, 7.54, 18.93], [3.54, 2.51, 19.0], [5.16, 9.77, 20.49], [5.16, 5.32, 20.49], [1.6, 0.29, 20.84], [1.6, 4.74, 20.84], [7.1, 7.54, 22.32], [3.96, 2.51, 22.39], [3.56, 0.0, 22.44], [3.56, 5.03, 22.44], [3.16, 7.54, 22.48], [0.02, 2.51, 22.56], [5.52, 9.77, 24.04], [5.52, 5.32, 24.04], [1.96, 0.29, 24.39], [1.96, 4.74, 24.39], [3.55, 7.54, 25.71], [6.89, 2.52, 26.05], [7.1, 10.04, 26.04], [7.11, 5.05, 26.04], [0.35, 7.55, 26.06], [3.62, 2.51, 25.81], [4.93, 9.92, 27.31], [4.94, 5.18, 27.35], [1.13, 0.1, 28.44], [1.14, 4.95, 28.45], [6.75, 7.56, 29.34], [3.44, 2.46, 28.91], [3.42, 0.04, 29.18], [3.41, 5.12, 29.22], [3.18, 7.52, 29.02], [6.63, 2.54, 29.37], [5.11, 9.62, 30.91], [5.08, 4.64, 30.97], [2.77, 0.22, 50.6], [7.02, 9.08, 50.65], [4.89, 9.6, 49.39], [6.68, 9.59, 49.12], [3.1, 9.65, 49.11], [1.33, 9.6, 48.62], [3.31, 8.1, 48.26], [6.46, 1.07, 48.25], [6.41, 8.52, 47.75], [3.38, 0.64, 47.73], [1.33, 2.07, 47.08], [3.1, 2.09, 46.74], [6.68, 2.05, 46.74], [4.89, 2.08, 46.39], [6.93, 0.57, 45.76], [2.85, 8.6, 45.76], [2.84, 1.05, 45.29], [6.93, 8.13, 45.3], [4.89, 9.62, 44.71], [6.67, 9.61, 44.3], [3.11, 9.62, 44.3], [1.33, 9.61, 43.91], [3.41, 8.14, 43.31], [6.37, 1.04, 43.31], [6.38, 8.59, 42.87], [3.4, 0.59, 42.87], [1.33, 2.07, 42.29], [3.11, 2.07, 41.89], [6.67, 2.08, 41.89], [4.89, 2.07, 41.49], [6.97, 0.6, 40.9], [2.81, 8.58, 40.9], [2.82, 1.04, 40.45], [6.96, 8.13, 40.45], [4.89, 9.62, 39.88], [6.67, 9.61, 39.47], [3.11, 9.62, 39.47], [1.33, 9.61, 39.08], [3.41, 8.14, 38.48], [6.37, 1.04, 38.48], [6.38, 8.59, 38.03], [3.4, 0.59, 38.04], [1.33, 2.07, 37.46], [3.11, 2.07, 37.05], [6.67, 2.08, 37.06], [4.88, 2.07, 36.61], [6.99, 0.62, 36.01], [2.82, 8.63, 36.15], [2.81, 1.1, 35.55], [6.91, 8.15, 35.57], [4.91, 9.73, 34.96], [6.71, 9.61, 34.57], [3.12, 9.61, 34.74], [1.39, 9.53, 34.24], [3.57, 8.07, 33.9], [6.48, 1.02, 33.55], [6.4, 8.55, 33.03], [3.31, 0.39, 33.09], [1.43, 2.13, 32.74], [3.16, 7.14, 32.54], [6.98, 7.02, 31.91], [4.78, 6.96, 31.84], [0.25, 0.36, 31.38], [2.92, 8.33, 31.32], [2.77, 5.25, 50.6], [7.02, 4.05, 50.65], [4.89, 4.57, 49.39], [6.68, 4.56, 49.12], [3.1, 4.62, 49.11], [1.33, 4.58, 48.62], [3.31, 3.07, 48.26], [6.46, 6.1, 48.25], [6.41, 3.49, 47.75], [3.38, 5.67, 47.73], [1.33, 7.1, 47.08], [3.1, 7.12, 46.74], [6.68, 7.08, 46.74], [4.89, 7.1, 46.39], [6.93, 5.6, 45.76], [2.85, 3.57, 45.76], [2.84, 6.08, 45.29], [6.93, 3.1, 45.3], [4.89, 4.59, 44.71], [6.67, 4.59, 44.3], [3.11, 4.59, 44.3], [1.33, 4.59, 43.91], [3.41, 3.12, 43.31], [6.37, 6.07, 43.31], [6.38, 3.56, 42.87], [3.4, 5.62, 42.87], [1.33, 7.1, 42.29], [3.11, 7.1, 41.89], [6.67, 7.1, 41.89], [4.89, 7.1, 41.49], [6.97, 5.63, 40.9], [2.81, 3.55, 40.9], [2.82, 6.07, 40.45], [6.96, 3.1, 40.45], [4.89, 4.59, 39.88], [6.67, 4.59, 39.47], [3.11, 4.59, 39.47], [1.33, 4.59, 39.08], [3.41, 3.12, 38.48], [6.37, 6.07, 38.48], [6.38, 3.56, 38.03], [3.4, 5.62, 38.04], [1.33, 7.1, 37.46], [3.11, 7.1, 37.05], [6.67, 7.1, 37.06], [4.88, 7.1, 36.62], [6.98, 5.66, 35.97], [2.8, 3.59, 36.13], [2.81, 6.13, 35.55], [6.91, 3.13, 35.57], [4.89, 4.68, 34.98], [6.68, 4.6, 34.55], [3.1, 4.59, 34.73], [1.37, 4.54, 34.21], [3.54, 3.05, 33.85], [6.39, 6.03, 33.48], [6.37, 3.52, 33.03], [3.36, 5.45, 33.07], [1.43, 7.11, 32.82], [3.17, 2.06, 32.52], [6.93, 1.98, 31.95], [4.85, 1.81, 31.93], [0.28, 5.38, 31.38], [3.02, 3.2, 31.23]], "relaxed_positions_A": [[1.29, 0.06, 6.95], [1.29, 4.97, 6.95], [0.22, 7.54, 8.39], [3.93, 2.52, 8.02], [3.38, 0.05, 8.24], [3.38, 4.97, 8.24], [3.5, 7.54, 8.27], [0.12, 2.51, 8.5], [5.57, 9.89, 9.69], [5.58, 5.19, 9.69], [2.04, 0.25, 10.31], [2.04, 4.78, 10.31], [3.63, 7.54, 11.66], [6.74, 2.51, 11.79], [7.11, 0.01, 11.8], [7.11, 5.01, 11.8], [0.33, 7.54, 11.77], [3.57, 2.52, 11.96], [5.16, 9.77, 13.38], [5.16, 5.32, 13.38], [1.6, 0.29, 13.73], [1.6, 4.74, 13.73], [7.1, 7.54, 15.21], [3.96, 2.51, 15.29], [3.56, 0.0, 15.33], [3.56, 5.03, 15.33], [3.16, 7.54, 15.38], [0.02, 2.51, 15.45], [5.52, 9.77, 16.93], [5.52, 5.32, 16.93], [1.96, 0.29, 17.28], [1.96, 4.74, 17.28], [3.58, 7.54, 18.77], [6.72, 2.51, 18.84], [0.0, 0.0, 18.89], [0.0, 5.03, 18.89], [0.4, 7.54, 18.93], [3.54, 2.51, 19.0], [5.16, 9.77, 20.49], [5.16, 5.32, 20.49], [1.6, 0.29, 20.84], [1.6, 4.74, 20.84], [7.1, 7.54, 22.32], [3.96, 2.51, 22.39], [3.56, 0.0, 22.44], [3.56, 5.03, 22.44], [3.16, 7.54, 22.48], [0.02, 2.51, 22.56], [5.52, 9.77, 24.04], [5.52, 5.32, 24.04], [1.96, 0.29, 24.39], [1.96, 4.74, 24.39], [3.54, 7.5, 25.81], [6.89, 2.48, 25.95], [7.14, 9.99, 26.01], [7.14, 5.0, 26.02], [0.36, 7.5, 25.96], [3.64, 2.48, 25.91], [4.99, 9.87, 27.35], [4.99, 5.11, 27.35], [1.3, -0.03, 28.29], [1.31, 4.85, 28.3], [6.77, 7.42, 29.36], [3.51, 2.41, 29.15], [3.54, -0.1, 29.17], [3.54, 4.96, 29.18], [3.33, 7.45, 29.25], [6.74, 2.39, 29.39], [5.25, 9.71, 31.0], [5.25, 4.71, 31.01], [2.53, 0.66, 50.76], [6.78, 9.52, 50.81], [4.65, 10.04, 49.56], [6.44, 10.03, 49.29], [2.86, 10.08, 49.28], [1.09, 10.04, 48.78], [3.07, 8.54, 48.42], [6.22, 1.51, 48.42], [6.17, 8.96, 47.91], [3.14, 1.08, 47.89], [1.09, 2.51, 47.24], [2.86, 2.53, 46.9], [6.44, 2.49, 46.9], [4.65, 2.51, 46.56], [6.69, 1.01, 45.92], [2.61, 9.04, 45.92], [2.6, 1.49, 45.46], [6.7, 8.57, 45.46], [4.65, 10.05, 44.87], [6.43, 10.05, 44.47], [2.87, 10.06, 44.47], [1.09, 10.05, 44.07], [3.17, 8.58, 43.48], [6.13, 1.48, 43.48], [6.14, 9.02, 43.03], [3.16, 1.03, 43.03], [1.09, 2.51, 42.46], [2.87, 2.51, 42.05], [6.43, 2.52, 42.05], [4.65, 2.51, 41.65], [6.73, 1.04, 41.06], [2.57, 9.02, 41.06], [2.58, 1.48, 40.61], [6.73, 8.57, 40.62], [4.65, 10.05, 40.04], [6.43, 10.05, 39.63], [2.87, 10.06, 39.63], [1.09, 10.05, 39.24], [3.17, 8.58, 38.64], [6.13, 1.48, 38.65], [6.14, 9.02, 38.2], [3.16, 1.03, 38.2], [1.09, 2.51, 37.62], [2.87, 2.51, 37.22], [6.43, 2.52, 37.22], [4.64, 2.5, 36.82], [6.75, 1.16, 36.03], [2.58, 9.07, 36.34], [2.52, 1.49, 35.8], [6.68, 8.66, 35.81], [4.68, 10.21, 35.24], [6.43, 10.04, 34.64], [2.9, 10.05, 34.92], [1.15, 9.94, 34.39], [3.36, 8.47, 34.15], [6.31, 1.32, 33.29], [5.93, 8.96, 33.34], [3.22, 0.95, 33.47], [1.37, 2.45, 32.76], [3.11, 7.57, 32.71], [7.27, 6.83, 31.67], [4.16, 6.88, 31.53], [0.62, 0.16, 31.56], [3.06, 8.96, 31.71], [2.53, 5.69, 50.76], [6.78, 4.49, 50.81], [4.65, 5.01, 49.56], [6.44, 5.0, 49.29], [2.86, 5.06, 49.28], [1.09, 5.01, 48.78], [3.07, 3.51, 48.42], [6.22, 6.54, 48.42], [6.17, 3.93, 47.91], [3.14, 6.11, 47.89], [1.09, 7.54, 47.24], [2.86, 7.56, 46.9], [6.44, 7.52, 46.9], [4.65, 7.54, 46.56], [6.69, 6.04, 45.92], [2.61, 4.01, 45.92], [2.6, 6.52, 45.46], [6.7, 3.54, 45.46], [4.65, 5.03, 44.87], [6.43, 5.02, 44.47], [2.87, 5.03, 44.47], [1.09, 5.02, 44.07], [3.17, 3.55, 43.48], [6.13, 6.5, 43.48], [6.14, 4.0, 43.03], [3.16, 6.06, 43.03], [1.09, 7.54, 42.46], [2.87, 7.54, 42.05], [6.43, 7.54, 42.05], [4.65, 7.54, 41.65], [6.73, 6.07, 41.06], [2.57, 3.99, 41.06], [2.58, 6.51, 40.61], [6.73, 3.54, 40.62], [4.65, 5.03, 40.04], [6.43, 5.02, 39.63], [2.87, 5.03, 39.63], [1.09, 5.02, 39.24], [3.17, 3.55, 38.64], [6.13, 6.5, 38.65], [6.14, 4.0, 38.2], [3.16, 6.06, 38.2], [1.09, 7.54, 37.62], [2.87, 7.54, 37.22], [6.43, 7.54, 37.22], [4.64, 7.53, 36.82], [6.74, 6.19, 36.03], [2.58, 4.04, 36.34], [2.53, 6.53, 35.8], [6.68, 3.63, 35.8], [4.68, 5.18, 35.23], [6.44, 5.01, 34.64], [2.9, 5.02, 34.92], [1.15, 4.92, 34.39], [3.36, 3.43, 34.14], [6.32, 6.34, 33.27], [5.94, 3.93, 33.34], [3.23, 5.98, 33.47], [1.37, 7.46, 32.76], [3.1, 2.54, 32.7], [7.26, 1.8, 31.68], [4.12, 1.82, 31.5], [0.63, 5.19, 31.54], [3.09, 3.94, 31.73]], "largest_force_eV_per_A": 0.061}, "notes_on_the_results": {"warnings": ["The joined cell has rearranged, moving an atom of F in AlF₃ by 1.4 Å, and another search could end elsewhere.", "The crystals have begun to react or mix, and the values include that. These atoms have lost at least half of their shortest bonds to their own crystal, and are bonded to the other: 4 F of AlF₃ (from Al to Sr)."]}, "run_times": ["structure search with the learned potential PET-MAD and D3 (198 atoms): 739 s on 16 vCPUs (AMD EPYC).", "r²SCAN+rVV10 potentials and edges of a bulk crystal in our DFT code, 2 runs (8 to 20 atoms): 8 to 9 s each on 16 vCPUs (AMD EPYC).", "HSE06 band edges of a bulk crystal in our DFT code (20 atoms): 11 s on 60 vCPUs (AMD EPYC).", "HSE06 band edges of a bulk crystal in our DFT code (8 atoms): 10 s on 16 vCPUs (Intel Xeon).", "r²SCAN+rVV10 relaxation of a slab in our DFT code, 3 runs (70 to 198 atoms): 84 to 1,589 s each on 16 vCPUs (Intel Xeon).", "r²SCAN+rVV10 single point of a slab in our DFT code, 3 runs (70 to 198 atoms): 46 to 324 s each on 16 vCPUs (Intel Xeon)."]}